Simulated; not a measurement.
{"series": "Reactions of RhCl(CO) in the gas: oxidative addition", "what_changes": "the other molecule", "about": "These values are gathered from the members' own records, and the series may have further members that aren't given here. A pair of members is compared in the methods that have both. The methods disagree on it if two put it in opposite orders, each by more than any stated margin, and it's otherwise too close to tell if one is within that margin. Signs are counted likewise. A percentage is null where the mean size is within the margin. Agreement between methods doesn't show that they're right.", "quantities": [{"quantity": "the reaction's enthalpy at 298 K, in kJ/mol", "methods_and_checks": ["Single points in def2-TZVPD in PySCF, on ωB97X-D3(BJ) structures (or in a few cases ωB97X-V's) that the learned potential OrbMol-v2 proposed, with harmonic thermal terms. Each is one reaction of free molecules in the gas, which was listed by rule, and the pair may react faster in another way. Against measurements on small molecules, ωB97M-V missed three of our five marks. Its reaction enthalpies are off by 7 kJ/mol on average (8%) in 27 cases with no transition metal, which passed, and by 20 (24%) in 14 with one, which missed. Its 16 rates of abstraction are off threefold on average, which passed. Its 12 other rates are off twentyfold, and their changes between like cases by 106%, which missed. The worst are its only two of transition metals: Ti(NMe2)4 with NH3 is ten million times too slow, for no known reason, and Fe(CO)4 with H2, which changes spin, 20,000 times too fast. Its 20 activation energies are off by 7 kJ/mol (42%), which missed. In that order CCSD(T), which lacks that Ti case, is off by 6%, 16%, elevenfold, eightfold and 21%. Four more cases have no calculated rate. Nearly all the rates are of silanes and germanes, and none is of Mo, W, Ru, Rh or Ir, nor of an exchange between centres, a silylation, an addition to an oxo or a transfer of O."], "members": [{"member": "RhCl(CO) + CH3CH2I → Rh(C2H5)ClI(CO) (RhCl(CO) as a triplet)", "note": "Its own record has doubts.", "ωB97M-V": -148.1, "PW6B95-D3(BJ)": -162.7, "PBE0-D3(BJ)": -163.2, "r²SCAN-D4": -200.7}, {"member": "RhCl(CO) + CH3OH → RhH(CH3O)Cl(CO) (RhCl(CO) as a triplet)", "note": "Its own record has doubts.", "ωB97M-V": -7.1, "PW6B95-D3(BJ)": -14.6, "PBE0-D3(BJ)": -18.0, "r²SCAN-D4": -66.2}, {"member": "RhCl(CO) + CH4 → RhH(CH3)Cl(CO) (RhCl(CO) as a triplet)", "note": "Its own record has doubts.", "ωB97M-V": -35.5, "PW6B95-D3(BJ)": -43.1, "PBE0-D3(BJ)": -51.9, "r²SCAN-D4": -88.9}, {"member": "RhCl(CO) + Cl2 → RhCl3(CO) (RhCl(CO) as a triplet)", "note": "Its own record has doubts.", "ωB97M-V": -184.4, "PW6B95-D3(BJ)": -198.3, "PBE0-D3(BJ)": -201.0, "r²SCAN-D4": -252.2}, {"member": "RhCl(CO) + H2 → RhH2Cl(CO) (RhCl(CO) as a triplet)", "note": "Its own record has doubts.", "ωB97M-V": -103.6, "PW6B95-D3(BJ)": -106.6, "PBE0-D3(BJ)": -117.5, "r²SCAN-D4": -147.4}, {"member": "RhCl(CO) + H2O → RhH(OH)Cl(CO) (RhCl(CO) as a triplet)", "note": "Its own record has doubts.", "ωB97M-V": 10.7, "PW6B95-D3(BJ)": 2.9, "PBE0-D3(BJ)": -2.0, "r²SCAN-D4": -51.4}, {"member": "RhCl(CO) + H2S → RhH(SH)Cl(CO) (RhCl(CO) as a triplet)", "note": "Its own record has doubts.", "ωB97M-V": -86.1, "PW6B95-D3(BJ)": -99.7, "PBE0-D3(BJ)": -105.2, "r²SCAN-D4": -143.5}, {"member": "RhCl(CO) + HBr → RhHBrCl(CO) (RhCl(CO) as a triplet)", "note": "Its own record has doubts.", "ωB97M-V": -98.0, "PW6B95-D3(BJ)": -109.5, "PBE0-D3(BJ)": -115.7, "r²SCAN-D4": -152.4}, {"member": "RhCl(CO) + HCl → RhHCl2(CO) (RhCl(CO) as a triplet)", "note": "Its own record has doubts.", "ωB97M-V": -75.8, "PW6B95-D3(BJ)": -85.3, "PBE0-D3(BJ)": -90.9, "r²SCAN-D4": -129.9}, {"member": "RhCl(CO) + HF → RhHClF(CO) (RhCl(CO) as a triplet)", "note": "Its own record has doubts.", "ωB97M-V": -2.3, "PW6B95-D3(BJ)": -7.8, "PBE0-D3(BJ)": -9.1, "r²SCAN-D4": -58.6}, {"member": "RhCl(CO) + HI → RhHClI(CO) (RhCl(CO) as a triplet)", "note": "Its own record has doubts.", "ωB97M-V": -115.6, "PW6B95-D3(BJ)": -131.2, "PBE0-D3(BJ)": -138.2, "r²SCAN-D4": -173.8}, {"member": "RhCl(CO) + N2H4 → Rh(NH2)2Cl(CO) (RhCl(CO) as a triplet)", "note": "Its own record has doubts.", "ωB97M-V": -149.5, "PW6B95-D3(BJ)": -164.9, "PBE0-D3(BJ)": -165.1, "r²SCAN-D4": -232.2}, {"member": "RhCl(CO) + NH3 → RhH(NH2)Cl(CO) (RhCl(CO) as a triplet)", "note": "Its own record has doubts.", "ωB97M-V": -7.6, "PW6B95-D3(BJ)": -15.5, "PBE0-D3(BJ)": -20.9, "r²SCAN-D4": -65.5}, {"member": "RhCl(CO) + PH3 → RhH(PH2)Cl(CO) (RhCl(CO) as a triplet)", "note": "Its own record has doubts.", "ωB97M-V": -121.9, "PW6B95-D3(BJ)": -135.8, "PBE0-D3(BJ)": -144.6, "r²SCAN-D4": -180.9}, {"member": "RhCl(CO) + Si2H6 → Rh(SiH3)2Cl(CO) (RhCl(CO) as a triplet)", "ωB97M-V": -224.5, "PW6B95-D3(BJ)": -235.0, "PBE0-D3(BJ)": -236.1, "r²SCAN-D4": -270.6}, {"member": "RhCl(CO) + SiH2Cl2 → Rh(SiH2Cl)Cl2(CO) (RhCl(CO) as a triplet)", "note": "Its own record has doubts.", "ωB97M-V": -64.4, "PW6B95-D3(BJ)": -78.2, "PBE0-D3(BJ)": -82.5, "r²SCAN-D4": -117.2}, {"member": "RhCl(CO) + SiH2Cl2 → RhH(SiHCl2)Cl(CO) (RhCl(CO) as a triplet)", "note": "Its own record has doubts.", "ωB97M-V": -170.7, "PW6B95-D3(BJ)": -179.7, "PBE0-D3(BJ)": -188.3, "r²SCAN-D4": -220.7}, {"member": "RhCl(CO) + SiH4 → RhH(SiH3)Cl(CO) (RhCl(CO) as a triplet)", "note": "Its own record has doubts.", "ωB97M-V": -156.8, "PW6B95-D3(BJ)": -166.0, "PBE0-D3(BJ)": -175.2, "r²SCAN-D4": -206.6}, {"member": "RhCl(CO) + SiHCl3 → RhH(SiCl3)Cl(CO) (RhCl(CO) as a triplet)", "note": "Its own record has doubts.", "ωB97M-V": -162.9, "PW6B95-D3(BJ)": -171.9, "PBE0-D3(BJ)": -180.4, "r²SCAN-D4": -213.3}], "agreement": {"margin": 4.0, "all methods": {"on_each_member's_sign": {"agree": 17, "disagree": 1, "too_close_to_tell": 1}, "on_each_pair's_order": {"agree": 163, "disagree": 4, "too_close_to_tell": 4}}, "PW6B95-D3(BJ) against ωB97M-V": {"on_each_member's_sign": {"agree": 17, "disagree": 0, "too_close_to_tell": 2}, "on_each_pair's_order": {"agree": 166, "disagree": 0, "too_close_to_tell": 5}, "mean_difference": -10.5, "mean_absolute_difference_as_percent_of_the_mean_size": 10.3, "mean_absolute_difference_in_changes_between_members_as_percent_of_their_mean_size": 5.1}, "PBE0-D3(BJ) against ωB97M-V": {"on_each_member's_sign": {"agree": 17, "disagree": 0, "too_close_to_tell": 2}, "on_each_pair's_order": {"agree": 168, "disagree": 0, "too_close_to_tell": 3}, "mean_difference": -15.9, "mean_absolute_difference_as_percent_of_the_mean_size": 15.7, "mean_absolute_difference_in_changes_between_members_as_percent_of_their_mean_size": 5.4}, "r²SCAN-D4 against ωB97M-V": {"on_each_member's_sign": {"agree": 17, "disagree": 1, "too_close_to_tell": 1}, "on_each_pair's_order": {"agree": 164, "disagree": 4, "too_close_to_tell": 3}, "mean_difference": -56.2, "mean_absolute_difference_as_percent_of_the_mean_size": 55.5, "mean_absolute_difference_in_changes_between_members_as_percent_of_their_mean_size": 10.9}}}, {"quantity": "the enthalpy of the fastest path's highest saddle over the free reactants at 298 K, in kJ/mol", "methods_and_checks": ["Single points in def2-TZVPD in PySCF, on ωB97X-D3(BJ) structures (or in a few cases ωB97X-V's) that the learned potential OrbMol-v2 proposed, with harmonic thermal terms. Each is one reaction of free molecules in the gas, which was listed by rule, and the pair may react faster in another way. Against measurements on small molecules, ωB97M-V missed three of our five marks. Its reaction enthalpies are off by 7 kJ/mol on average (8%) in 27 cases with no transition metal, which passed, and by 20 (24%) in 14 with one, which missed. Its 16 rates of abstraction are off threefold on average, which passed. Its 12 other rates are off twentyfold, and their changes between like cases by 106%, which missed. The worst are its only two of transition metals: Ti(NMe2)4 with NH3 is ten million times too slow, for no known reason, and Fe(CO)4 with H2, which changes spin, 20,000 times too fast. Its 20 activation energies are off by 7 kJ/mol (42%), which missed. In that order CCSD(T), which lacks that Ti case, is off by 6%, 16%, elevenfold, eightfold and 21%. Four more cases have no calculated rate. Nearly all the rates are of silanes and germanes, and none is of Mo, W, Ru, Rh or Ir, nor of an exchange between centres, a silylation, an addition to an oxo or a transfer of O."], "members": [{"member": "RhCl(CO) + CH3CH2I → Rh(C2H5)ClI(CO) (RhCl(CO) as a triplet)", "note": "Its own record has doubts.", "ωB97M-V": -20.0, "PW6B95-D3(BJ)": -43.4, "PBE0-D3(BJ)": -40.6, "r²SCAN-D4": -71.6}, {"member": "RhCl(CO) + CH3OH → RhH(CH3O)Cl(CO) (RhCl(CO) as a triplet)", "note": "Its own record has doubts.", "ωB97M-V": 49.7, "PW6B95-D3(BJ)": 38.0, "PBE0-D3(BJ)": 33.4, "r²SCAN-D4": -15.2}, {"member": "RhCl(CO) + CH4 → RhH(CH3)Cl(CO) (RhCl(CO) as a triplet)", "note": "Its own record has doubts.", "ωB97M-V": 13.0, "PW6B95-D3(BJ)": 7.0, "PBE0-D3(BJ)": -1.6, "r²SCAN-D4": -26.7}, {"member": "RhCl(CO) + H2O → RhH(OH)Cl(CO) (RhCl(CO) as a triplet)", "note": "Its own record has doubts.", "ωB97M-V": 59.7, "PW6B95-D3(BJ)": 49.0, "PBE0-D3(BJ)": 43.6, "r²SCAN-D4": -1.9}, {"member": "RhCl(CO) + H2S → RhH(SH)Cl(CO) (RhCl(CO) as a triplet)", "note": "Its own record has doubts.", "ωB97M-V": -52.5, "PW6B95-D3(BJ)": -70.0, "PBE0-D3(BJ)": -80.1, "r²SCAN-D4": -116.3}, {"member": "RhCl(CO) + HBr → RhHBrCl(CO) (RhCl(CO) as a triplet)", "note": "Its own record has doubts.", "ωB97M-V": -33.8, "PW6B95-D3(BJ)": -46.4, "PBE0-D3(BJ)": -46.9, "r²SCAN-D4": -66.2}, {"member": "RhCl(CO) + HCl → RhHCl2(CO) (RhCl(CO) as a triplet)", "note": "Its own record has doubts.", "ωB97M-V": -27.3, "PW6B95-D3(BJ)": -38.8, "PBE0-D3(BJ)": -39.2, "r²SCAN-D4": -60.9}, {"member": "RhCl(CO) + HF → RhHClF(CO) (RhCl(CO) as a triplet)", "note": "Its own record has doubts.", "ωB97M-V": 59.0, "PW6B95-D3(BJ)": 50.0, "PBE0-D3(BJ)": 48.3, "r²SCAN-D4": 2.3}, {"member": "RhCl(CO) + HI → RhHClI(CO) (RhCl(CO) as a triplet)", "note": "Its own record has doubts.", "ωB97M-V": -41.5, "PW6B95-D3(BJ)": -57.4, "PBE0-D3(BJ)": -58.2, "r²SCAN-D4": -77.2}, {"member": "RhCl(CO) + NH3 → RhH(NH2)Cl(CO) (RhCl(CO) as a triplet)", "note": "Its own record has doubts.", "ωB97M-V": 44.5, "PW6B95-D3(BJ)": 34.8, "PBE0-D3(BJ)": 26.0, "r²SCAN-D4": -11.4}, {"member": "RhCl(CO) + PH3 → RhH(PH2)Cl(CO) (RhCl(CO) as a triplet)", "note": "Its own record has doubts.", "ωB97M-V": -63.9, "PW6B95-D3(BJ)": -77.9, "PBE0-D3(BJ)": -82.4, "r²SCAN-D4": -101.4}, {"member": "RhCl(CO) + SiH2Cl2 → Rh(SiH2Cl)Cl2(CO) (RhCl(CO) as a triplet)", "note": "Its own record has doubts.", "ωB97M-V": -25.7, "PW6B95-D3(BJ)": -33.8, "PBE0-D3(BJ)": -27.2, "r²SCAN-D4": -37.1}], "agreement": {"margin": 4.0, "all methods": {"on_each_member's_sign": {"agree": 7, "disagree": 3, "too_close_to_tell": 2}, "on_each_pair's_order": {"agree": 59, "disagree": 4, "too_close_to_tell": 3}}, "PW6B95-D3(BJ) against ωB97M-V": {"on_each_member's_sign": {"agree": 12, "disagree": 0}, "on_each_pair's_order": {"agree": 60, "disagree": 2, "too_close_to_tell": 4}, "mean_difference": -12.5, "mean_absolute_difference_as_percent_of_the_mean_size": 30.6, "mean_absolute_difference_in_changes_between_members_as_percent_of_their_mean_size": 10.0}, "PBE0-D3(BJ) against ωB97M-V": {"on_each_member's_sign": {"agree": 11, "disagree": 0, "too_close_to_tell": 1}, "on_each_pair's_order": {"agree": 61, "disagree": 1, "too_close_to_tell": 4}, "mean_difference": -15.5, "mean_absolute_difference_as_percent_of_the_mean_size": 37.9, "mean_absolute_difference_in_changes_between_members_as_percent_of_their_mean_size": 13.0}, "r²SCAN-D4 against ωB97M-V": {"on_each_member's_sign": {"agree": 7, "disagree": 3, "too_close_to_tell": 2}, "on_each_pair's_order": {"agree": 59, "disagree": 4, "too_close_to_tell": 3}, "mean_difference": -45.4, "mean_absolute_difference_as_percent_of_the_mean_size": 111.0, "mean_absolute_difference_in_changes_between_members_as_percent_of_their_mean_size": 35.2}}}]}